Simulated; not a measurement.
{"material": "Pm-3m CoAl(111) on Pnma CaH₂(001)", "family": "metals on semiconductors and insulators", "design": {"substrate": "CaH2", "film": "CoAl", "fit": 1}, "method": "One abrupt interface between two stoichiometric slabs in vacuum, at 0 K, with the film strained to the substrate. Indices are on the axes of each space group's standard setting. Each crystal was relaxed beforehand in r²SCAN+rVV10 in VASP. The learned potential PET-MAD ranked its faces and endings, and with D3 chose the arrangement, and but for magnetic metals and some other magnets set the film's thinning and inner displacements and each slab's far face, which DFT holds as they are. r²SCAN+rVV10 in our DFT code (PAW, 480 eV, dipole correction) relaxed up to 6 Å on each side of the interface, and the same atoms of each slab alone, for up to three pairs of endings. The values are those of the pair with the highest work of separation less the cost of its two cuts, which is the potential's less what the bare slabs gain in DFT. Band edges are those of the unstrained bulk crystals in HSE06, plus any spin–orbit shift from r²SCAN in VASP, lined up by the atoms' potentials in each slab's middle, and followed to the interface along any field there.", "check_against_measurements": {"summary": "The barriers were compared with published measurements on 249 pairs, whatever face was measured and with a pair's two barriers related by its measured gap, and were 0.45 eV off for electrons and 0.53 for holes (root mean square), with the largest misses on wide gaps. Their differences between two substrates under one metal beat predicting none, though for electrons only narrowly without the gaps of over 5 eV, but those between two metals on one substrate didn't: they were 0.44 eV off against 0.38, though 70% of those measured at 0.2 eV or more had the right sign. The works were compared with those of 62 pairs, mostly from liquid drops on ceramics or glass and then raised by 28% (the median by which the solid metals' calculated surface energies exceed their liquids' measured surface tensions), and were 0.76 J/m² too high on average, most of all on nitrides, SiC and diamond, and their differences were worse than predicting none (1.04 against 0.54 J/m²). The dipole is unchecked. Where two metals' barriers were calculated to differ by 0.65 eV or more, the measured difference was typically a third of that, so a ranking of metals is the calculation's, and may not hold in real contacts. The 25 electron barriers that were calculated at 0.6 eV or less, with 1.5 eV or more for holes, were 0.5 eV too low on average. About a fifth of the library was added after this comparison: most of its magnets, ordered alloys and semimetals, every crystal of over 24 atoms, and those with Pr, Nd or a noble gas. Eleven electron barriers with those metals, seven of them Cr's, were then 0.77 eV off, or 0.43 without Cr on BN, which was 2.2 eV too low. Three more were stopped unfinished.", "properties": {"electron barrier": {"bar": "missed, with an error in a change of substrate of 0.63 eV, against a bar of 0.40 and 1.31 for predicting no change", "least_change_taken_as_resolved": "0.65 eV"}, "hole barrier": {"bar": "missed, with an error in a change of substrate of 0.80 eV, against a bar of 0.40 and 1.71 for predicting no change", "least_change_taken_as_resolved": "0.8 eV"}}, "failed": {"a barrier's change between two metals on one substrate": "an error of 0.44 eV, against a bar of 0.40 and 0.38 for predicting no change", "work of separation": "an error in a change of 1.04 J/m², against a bar of 0.45 and 0.54 for predicting no change"}}, "known_limit": "Against measurements of liquid metals on crystals with a gap, this method's works of separation did worse than predicting no change. They are those of ideal, clean faces, and can be many times the measured ones, above all on diamond, SiC and nitrides.", "warnings": ["Nothing tests how far the two crystals would react in time, or whether this interface could be grown. Other faces, endings or oxygen contents can give very different values."], "substrate": {"formula": "CaH2", "space_group": "Pnma", "lattice_lengths_A": [5.885, 3.543, 6.763], "face": "(001)", "cells_in_the_ending": 1, "outer_planes_before_relaxing": "H, CaH at 0.6 Å, CaH at 1.8 Å, H at 2.4 Å", "on_the_relaxed_bare_face": "each element's outermost atom lies at a depth of 0.0 Å for H and 0.5 Å for Ca", "hse06_gap_eV": 4.13, "r2scan_rvv10_gap_without_spin_orbit_coupling_eV": 3.54, "spin_orbit_coupling_included": false, "bare_ionisation_energy_eV": 5.18, "bare_electron_affinity_eV": 1.05}, "film": {"formula": "CoAl", "space_group": "Pm-3m", "lattice_lengths_A": [2.817, 2.817, 2.817], "face": "(111)", "cells_in_the_ending": 1, "outer_planes_before_relaxing": "Co, Al at 0.8 Å, Co at 1.6 Å, Al at 2.4 Å", "on_the_relaxed_bare_face": "each element's outermost atom lies at a depth of 0.0 Å for Co and 0.6 Å for Al", "note": "The lattice lengths are the unstrained crystal's, and the bare levels the strained film's.", "bare_work_function_eV": 4.49}, "fit": "3 cells of CoAl(111) on 2 of CaH₂(001), with [11-2] along [1-10], in 41.7 Å² and 120 atoms; the film is strained by +2.7% and −1.5% in the plane and +0.1% along its normal", "values": {"electron_barrier_eV": 1.29, "hole_barrier_eV": 2.84, "work_of_separation_J_per_m2": 2.25, "shortest_distance_across_A": 1.56, "interface_dipole_eV": 2.15}, "standard_errors": {}, "definitions": {"electron_barrier_eV": "The substrate's conduction edge less the Fermi level.", "hole_barrier_eV": "The Fermi level less the substrate's valence edge.", "work_of_separation_J_per_m2": "The energy to part the interface into two relaxed slabs, with the film still strained.", "shortest_distance_across_A": "The shortest distance between an atom of the substrate and one of the film.", "interface_dipole_eV": "How far joining raises the film's levels against the substrate's, from where a common vacuum level puts them."}, "search": ["the learned potential PET-MAD, with D3's dispersion, relaxed 32 placings of 2 pairs of endings, and has a work of separation of 2.44 J/m² for this one", "CaH₂ ends, before relaxing and in one cell of its face, in H, CaH at 0.6 Å, CaH at 1.8 Å, H at 2.4 Å", "CoAl ends, before relaxing and in one cell of its face, in Co, Al at 0.8 Å, Co at 1.6 Å, Al at 2.4 Å"], "other_endings": ["in the same DFT with CoAl ending in Al, Co at 0.8 Å, Al at 1.6 Å, Co at 2.4 Å, which ranks 0.85 J/m² behind: electron barrier 1.11 eV, hole barrier 3.02 eV, dipole +2.59 eV and work of separation 1.42 J/m², with a bare work function of 4.75 eV for CoAl and Co–H nearest across (its joined cell's furthest atom, of H, moved 0.72 Å)"], "bonding": "shortest distance across 1.56 Å (Co–H, the film's atom first); contacts within 1.17 times their covalent radii and 0.7 Å of both atoms' shortest: Co–H 9.6 per nm² at 1.56–1.59 Å, Al–Ca 4.8 per nm² at 3.08–3.30 Å, Co–Ca 2.4 per nm² at 3.17 Å", "structure": {"cell_A": [[3.543, 5.885, 0.0], [-3.543, 5.885, 0.0], [0.0, 0.0, 46.08]], "symbols": "H Ca H H Ca H H Ca H H Ca H H Ca H H Ca H H Ca H H Ca H H Ca H H Ca H H Ca H H Ca H H Ca H H Ca H H Ca H H Ca H H Ca H H Ca H H Ca H H Ca H H Ca H H Ca H H Ca H H Ca H Al Co Al Co Al Co Al Co Al Co Al Co Al Co Al Co Al Co Al Co Al Co Al Co Al Co Al Co Al Co Al Co Al Co Al Co Al Co Al Co Al Co Al Co Al Co Al Co", "substrate_atoms": 72, "positions_from_the_learned_potential_A": [[-0.89, 9.04, 6.99], [0.89, 4.4, 7.48], [-2.66, 6.64, 7.45], [2.66, 5.1, 8.61], [-0.89, 7.33, 8.72], [0.88, 3.07, 9.32], [-2.66, 6.02, 10.23], [-0.89, 10.24, 10.68], [-0.89, 7.97, 10.92], [0.89, 3.79, 11.88], [0.89, 1.53, 12.15], [2.66, 5.73, 12.58], [-0.89, 8.67, 13.58], [0.89, 4.47, 14.01], [-2.66, 6.73, 14.29], [2.66, 5.04, 15.26], [-0.89, 7.29, 15.53], [0.89, 3.1, 15.96], [-2.66, 6.04, 16.97], [-0.89, 10.24, 17.4], [-0.89, 7.98, 17.67], [0.89, 3.79, 18.64], [0.89, 1.53, 18.91], [2.66, 5.73, 19.34], [-0.89, 8.67, 20.35], [0.89, 4.47, 20.78], [-2.66, 6.75, 21.04], [2.67, 4.98, 22.01], [-0.87, 7.28, 22.19], [0.89, 3.1, 22.94], [-2.65, 6.0, 23.63], [-0.8, 10.21, 24.2], [-0.76, 7.9, 24.24], [0.72, 4.3, 25.65], [0.89, 1.89, 25.29], [3.0, 5.98, 25.85], [-0.89, 3.16, 6.99], [0.89, 10.29, 7.48], [0.88, 6.64, 7.45], [-0.89, 5.1, 8.61], [2.66, 7.33, 8.72], [0.88, 8.96, 9.32], [0.89, 6.02, 10.23], [-0.89, 4.36, 10.68], [-0.89, 2.08, 10.92], [0.89, 9.67, 11.88], [0.89, 7.42, 12.15], [-0.89, 5.73, 12.58], [-0.89, 2.78, 13.58], [-2.66, 4.47, 14.01], [0.89, 6.73, 14.29], [-0.89, 5.04, 15.26], [2.66, 7.29, 15.53], [0.89, 8.99, 15.96], [0.89, 6.04, 16.97], [-0.89, 4.35, 17.4], [-0.89, 2.1, 17.67], [0.89, 9.67, 18.64], [0.89, 7.42, 18.91], [-0.89, 5.73, 19.34], [-0.89, 2.78, 20.35], [-2.66, 4.47, 20.78], [0.89, 6.72, 21.01], [-0.89, 5.03, 21.97], [2.64, 7.25, 22.22], [0.88, 9.07, 22.72], [0.94, 5.86, 23.51], [-0.99, 4.35, 24.08], [-1.02, 2.16, 24.26], [0.55, 9.24, 25.82], [0.93, 6.99, 25.48], [-0.94, 5.63, 26.02], [-0.23, 8.63, 39.09], [0.96, 6.67, 38.26], [-1.4, 6.67, 37.6], [-0.22, 8.63, 36.67], [0.98, 6.67, 35.9], [-1.38, 6.67, 35.08], [-0.19, 8.63, 34.28], [1.0, 6.67, 33.48], [-1.37, 6.67, 32.66], [-0.18, 8.63, 31.87], [1.0, 6.66, 31.04], [-1.34, 6.66, 30.27], [-0.17, 8.63, 29.46], [1.02, 6.69, 28.62], [-1.3, 6.64, 27.78], [-0.14, 8.73, 27.14], [-0.23, 4.71, 39.09], [0.96, 2.74, 38.26], [-1.4, 2.74, 37.6], [-0.22, 4.71, 36.67], [0.98, 2.74, 35.9], [-1.38, 2.74, 35.08], [-0.19, 4.7, 34.28], [1.0, 2.74, 33.48], [-1.37, 2.74, 32.66], [-0.18, 4.7, 31.85], [1.01, 2.75, 31.03], [-1.35, 2.75, 30.26], [-0.16, 4.7, 29.39], [1.03, 2.71, 28.58], [-1.33, 2.78, 27.75], [-0.13, 4.67, 26.95], [-0.23, 0.78, 39.09], [-2.58, 4.71, 38.26], [2.15, 4.71, 37.6], [-0.22, 0.78, 36.67], [-2.57, 4.71, 35.9], [2.16, 4.71, 35.08], [-0.19, 0.78, 34.28], [-2.55, 4.71, 33.48], [2.18, 4.71, 32.66], [-0.18, 0.78, 31.87], [-2.53, 4.7, 31.04], [2.19, 4.71, 30.25], [-0.17, 0.78, 29.5], [-2.51, 4.71, 28.64], [2.15, 4.71, 27.73], [-0.18, 0.74, 27.23]], "relaxed_positions_A": [[-0.89, 9.04, 6.99], [0.89, 4.4, 7.48], [-2.66, 6.64, 7.45], [2.66, 5.1, 8.61], [-0.89, 7.33, 8.72], [0.88, 3.07, 9.32], [-2.66, 6.02, 10.23], [-0.89, 10.24, 10.68], [-0.89, 7.97, 10.92], [0.89, 3.79, 11.88], [0.89, 1.53, 12.15], [2.66, 5.73, 12.58], [-0.89, 8.67, 13.58], [0.89, 4.47, 14.01], [-2.66, 6.73, 14.29], [2.66, 5.04, 15.26], [-0.89, 7.29, 15.53], [0.89, 3.1, 15.96], [-2.66, 6.04, 16.97], [-0.89, 10.24, 17.4], [-0.89, 7.98, 17.67], [0.89, 3.79, 18.64], [0.89, 1.53, 18.91], [2.66, 5.73, 19.34], [-0.89, 8.67, 20.35], [0.89, 4.47, 20.78], [-2.67, 6.75, 21.03], [2.66, 4.99, 22.01], [-0.88, 7.27, 22.22], [0.89, 3.1, 22.94], [-2.68, 6.02, 23.62], [-0.83, 10.25, 24.22], [-0.79, 7.86, 24.26], [0.65, 4.32, 25.68], [0.92, 1.98, 25.4], [3.02, 6.19, 25.72], [-0.89, 3.16, 6.99], [0.89, 10.29, 7.48], [0.88, 6.64, 7.45], [-0.89, 5.1, 8.61], [2.66, 7.33, 8.72], [0.88, 8.96, 9.32], [0.89, 6.02, 10.23], [-0.89, 4.36, 10.68], [-0.89, 2.08, 10.92], [0.89, 9.67, 11.88], [0.89, 7.42, 12.15], [-0.89, 5.73, 12.58], [-0.89, 2.78, 13.58], [-2.66, 4.47, 14.01], [0.89, 6.73, 14.29], [-0.89, 5.04, 15.26], [2.66, 7.29, 15.53], [0.89, 8.99, 15.96], [0.89, 6.04, 16.97], [-0.89, 4.35, 17.4], [-0.89, 2.1, 17.67], [0.89, 9.67, 18.64], [0.89, 7.42, 18.91], [-0.89, 5.73, 19.34], [-0.89, 2.78, 20.35], [-2.66, 4.47, 20.78], [0.9, 6.72, 21.01], [-0.89, 5.01, 21.99], [2.64, 7.26, 22.26], [0.86, 9.04, 22.71], [0.93, 5.88, 23.54], [-1.07, 4.36, 24.13], [-1.02, 2.18, 24.3], [0.49, 9.19, 25.7], [0.93, 6.98, 25.53], [-1.01, 5.67, 26.12], [-0.2, 8.58, 39.17], [0.99, 6.62, 38.34], [-1.37, 6.62, 37.67], [-0.19, 8.58, 36.74], [1.01, 6.62, 35.98], [-1.35, 6.62, 35.16], [-0.16, 8.58, 34.35], [1.03, 6.62, 33.55], [-1.34, 6.62, 32.74], [-0.15, 8.59, 31.93], [1.03, 6.62, 31.1], [-1.31, 6.63, 30.32], [-0.12, 8.6, 29.51], [1.06, 6.64, 28.69], [-1.21, 6.68, 27.85], [-0.01, 8.86, 27.16], [-0.2, 4.66, 39.17], [0.99, 2.7, 38.34], [-1.37, 2.7, 37.67], [-0.19, 4.66, 36.74], [1.01, 2.7, 35.98], [-1.35, 2.7, 35.16], [-0.16, 4.66, 34.35], [1.03, 2.7, 33.55], [-1.34, 2.7, 32.74], [-0.15, 4.66, 31.92], [1.04, 2.7, 31.09], [-1.31, 2.69, 30.32], [-0.15, 4.65, 29.45], [1.05, 2.66, 28.66], [-1.24, 2.63, 27.82], [-0.22, 4.63, 26.97], [-0.2, 0.74, 39.17], [-2.56, 4.66, 38.34], [2.18, 4.66, 37.67], [-0.19, 0.74, 36.74], [-2.54, 4.66, 35.98], [2.19, 4.66, 35.16], [-0.16, 0.73, 34.35], [-2.52, 4.66, 33.55], [2.21, 4.66, 32.74], [-0.15, 0.73, 31.94], [-2.5, 4.66, 31.1], [2.21, 4.66, 30.3], [-0.14, 0.73, 29.53], [-2.45, 4.68, 28.71], [2.02, 4.62, 27.79], [-0.05, 0.37, 27.22]], "largest_force_eV_per_A": 0.018}, "run_times": ["structure search with the learned potential PET-MAD and D3 (120 atoms): 127 s on 16 vCPUs (Intel Xeon).", "r²SCAN+rVV10 potentials and edges of a bulk crystal in our DFT code (12 atoms): 4 s on 16 vCPUs (AMD EPYC).", "HSE06 band edges of a bulk crystal in our DFT code (12 atoms): 5 s on 16 vCPUs (AMD EPYC).", "r²SCAN+rVV10 relaxation of a slab in our DFT code, 5 runs (48 to 120 atoms): 82 to 1,238 s each on 16 vCPUs (Intel Xeon).", "r²SCAN+rVV10 single point of a slab in our DFT code, 5 runs (48 to 120 atoms): 86 to 400 s each on 16 vCPUs (Intel Xeon)."]}